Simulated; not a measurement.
{"formula": "Ba2CeAg2Se5", "space_group": "C2/m", "property": "effective masses", "method": {"name": "r²SCAN+rVV10 without spin–orbit coupling or phonons, as the bare bands' conductivity masses, averaged over each edge's carriers at 300 K", "program": "The DFT code and BoltzTraP2 26.3.1"}, "notes": ["A carrier's mass is the harmonic mean over directions.", "The distance to the next band is the least at one k-point, among the states within 0.1 eV of the edge.", "Values are capped at 50 mₑ. A heavier mass is only rough, and the interpolation's noise can make it far too light.", "Coordinates of k are in the reciprocal axes of the conventional cell.", "The remaining notes are on the crystal's structure and ground state.", "r²SCAN leaves the 4f electron of trivalent Ce at the Fermi level, which can make an insulator a metal. A partly filled 4f shell has several states in r²SCAN, and a calculation can end in one that is up to 0.1 eV per atom above the lowest.", "r²SCAN+rVV10 puts Cu's and Ag's filled d levels too high, so such a compound's gap is typically 0.6 to 1.1 eV too narrow, and can close."], "caution": "Some of these results are doubtful; see the notes after them.", "structure": {"cell": {"a": 14.311, "b": 4.369, "c": 10.175, "beta": 118.02}, "sites": [["Ag", "4i", 0.429, 0, 0.6945], ["Ba", "4i", 0.167, 0, 0.716], ["Ce", "2a", 0, 0, 0], ["Se", "2d", 0, 0.5, 0.5], ["Se", "4i", 0.1677, 0, 0.2972], ["Se", "4i", 0.3854, 0, 0.0551]], "relaxed_in": "r²SCAN+rVV10", "starting_structure": "a guess, made by putting other elements into another crystal's structure, and relaxing or resizing it with learned potentials"}, "values": {"electron_mass_mₑ": 18, "electron_masses_by_direction_mₑ": {"along b": 6.3, "at 8° from a": "over 50", "at 8° from the normal to the ab plane": "over 50"}, "electron_density_of_states_mass_mₑ": 20, "effective_density_of_conduction_states_at_300_K_per_cm3": 2.3e+21, "conduction_bottom_at": "near k = (0, 0.47, 0)", "distance_to_the_next_conduction_band_eV": 0.0, "hole_mass_mₑ": 1.0, "hole_masses_by_direction_mₑ": {"along b": 0.49, "at 9° from a": 1.4, "at 9° from the normal to the ab plane": 4.5}, "hole_density_of_states_mass_mₑ": 1.3, "effective_density_of_valence_states_at_300_K_per_cm3": 3.6e+19, "valence_top_at": "Γ", "distance_to_the_next_valence_band_eV": 0.1}, "ground_state": {"method": "r²SCAN+rVV10", "program": "dft", "energy_above_hull_meV_per_atom": 0, "magnetic_order": "none"}, "notes_on_the_results": {"notes": ["Electrons, whose edge lies at a point near k = (0, 0.47, 0): 6.28 mₑ along b, 160 at 8° from a and 810 at 8° from the normal to the ab plane, with a harmonic mean of 18.0. Their density-of-states mass, with all bands and valleys, is 20.2 mₑ. At the edge's own wavevector, the next band lies 0.03 eV higher. Among the states within 0.1 eV of the edge, that vertical distance falls to zero.", "HSE06 puts the conduction bottom at zone-boundary point k = (0.5, 0.5, 0), so the electrons' masses may differ from these.", "The gap of these bands, 0.36 eV, is well under HSE06's with spin–orbit coupling, 1.09, so their edges may be other states than the real ones, or have other shapes.", "The conduction band may be cerium's 4f, which r²SCAN misplaces.", "The remaining notes are on the crystal's structure and ground state.", "Its Ce comes out tetravalent, with no moment, which is doubtful in a compound without N, O, F or Cl: in our tests Ce was trivalent in all 30 such compounds that had a gap and a measured structure, though most of their formulas ask for that. So the real crystal, if it exists, may have moments on Ce, and then a narrower gap or none, whatever the method's usual error."], "on_the_method": {"known_error": "We have no test on bands as narrow as its electrons', whose masses depend strongly on the functional, and whose real carriers often hop as small polarons."}}, "run_times": {"this_property": ["r²SCAN+rVV10 single point with band energies, 5 runs (10 atoms, 108 k-points): from 11 s (bands at 58 k-points) to 24 s (bands at 320 k-points) on 16 vCPUs, summing to 92 s.", "r²SCAN+rVV10 single point with band energies (10 atoms, 108 k-points, bands at 1 k-point): 29 s on 4 vCPUs (AMD EPYC).", "BoltzTraP2, band interpolation and Boltzmann transport (10 atoms, 9 bands, 546 irreducible k-points): 7 s on 4 vCPUs (Intel Xeon).", "Together these used 27 vCPU-minutes."]}}